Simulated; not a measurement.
{"series": "Adsorption of SiMe3(NHSiMe3) on α-Al₂O₃(0001)", "what_changes": "how the surface is ended", "about": "These values are gathered from the members' own records, and the series may have further members that aren't given here. A pair of members is compared in the methods that have both. The methods disagree on it if two put it in opposite orders, each by more than any stated margin, and it's otherwise too close to tell if one is within that margin. Signs are counted likewise. A percentage is null where the mean size is within the margin. Agreement between methods doesn't show that they're right.", "quantities": [{"quantity": "adsorption energy, in eV", "methods_and_checks": ["Plane-wave PAW DFT, with one adsorbate in a periodic slab's cell. A learned potential proposed the poses, r²SCAN+rVV10 relaxed the best, and the other functionals took its lowest structure, which they relaxed again on metals and left as it was elsewhere, so another form may be lower in them. Each value is for the lowest structure found in which the adsorbate stays whole, counted from the clean slab and the free adsorbate, and is negative for binding. A member that reacted in every start, or in effect in its lowest structure, is missing. Reactions weren't searched for and no barrier was calculated, so a member with no remark on a lower product may be only metastable too. Members can also differ in their cell, as each one's coverage shows, and unlike surfaces in their slab's thickness and in how fully they're ended."], "members": [{"member": "bare α-Al₂O₃(0001)", "note": "0.7 per nm²; N bonded to the surface's Al at 2.04 Å; its class is unchecked against measurements", "r²SCAN+rVV10": -1.92, "rev-vdW-DF2": -1.72, "RPBE-D3": -1.9, "HSE06-D3": -2.22, "ωB97M-V": -2.01}, {"member": "fluorinated α-Al₂O₃(0001), with 15.3 bridging F per nm²", "note": "0.7 per nm²; no bond to the surface; its class is unchecked against measurements", "r²SCAN+rVV10": -0.46, "rev-vdW-DF2": -0.41, "RPBE-D3": -0.51, "HSE06-D3": -0.63, "ωB97M-V": -0.51}, {"member": "hydroxylated α-Al₂O₃(0001), with 15.3 bridging OH per nm²", "note": "0.7 per nm²; hydrogen-bonded; its class is unchecked against measurements", "r²SCAN+rVV10": -0.8, "rev-vdW-DF2": -0.69, "RPBE-D3": -0.9, "HSE06-D3": -0.96, "ωB97M-V": -0.86}], "agreement": {"margin": 0.05, "all methods": {"on_each_member's_sign": {"agree": 3, "disagree": 0}, "on_each_pair's_order": {"agree": 3, "disagree": 0}}, "rev-vdW-DF2 against r²SCAN+rVV10": {"on_each_member's_sign": {"agree": 3, "disagree": 0}, "on_each_pair's_order": {"agree": 3, "disagree": 0}, "mean_difference": 0.12, "mean_absolute_difference_as_percent_of_the_mean_size": 11.3, "mean_absolute_difference_in_changes_between_members_as_percent_of_their_mean_size": 10.3}, "RPBE-D3 against r²SCAN+rVV10": {"on_each_member's_sign": {"agree": 3, "disagree": 0}, "on_each_pair's_order": {"agree": 3, "disagree": 0}, "mean_difference": -0.0433, "mean_absolute_difference_as_percent_of_the_mean_size": 5.3, "mean_absolute_difference_in_changes_between_members_as_percent_of_their_mean_size": 8.2}, "HSE06-D3 against r²SCAN+rVV10": {"on_each_member's_sign": {"agree": 3, "disagree": 0}, "on_each_pair's_order": {"agree": 3, "disagree": 0}, "mean_difference": -0.21, "mean_absolute_difference_as_percent_of_the_mean_size": 19.8, "mean_absolute_difference_in_changes_between_members_as_percent_of_their_mean_size": 9.6}, "ωB97M-V against r²SCAN+rVV10": {"on_each_member's_sign": {"agree": 3, "disagree": 0}, "on_each_pair's_order": {"agree": 3, "disagree": 0}, "mean_difference": -0.0667, "mean_absolute_difference_as_percent_of_the_mean_size": 6.3, "mean_absolute_difference_in_changes_between_members_as_percent_of_their_mean_size": 2.7}}}]}